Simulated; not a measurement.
{"material": "amorphous Al₄₉Si₄₁Sc₁₀ oxide", "family": "silicate, aluminate and oxynitride glasses", "design": {"Al": 49, "Mg": 0, "Sr": 0, "La": 0, "Y": 0, "Sc": 10, "Ta": 0, "Ti": 0, "nitrogen": 0}, "nominal_atomic_percent": {"Al": 18.11, "Si": 15.16, "Sc": 3.7, "O": 63.03}, "method": "One small cell of this glass, which a learned potential quenched from the melt. r²SCAN in the DFT code relaxed the atoms without spin, in a cell whose volume the potential had set, and HSE06 was run on the result. A gap lies between a cell's highest filled and lowest empty levels at Γ, so tail and defect states count. The formation energy is from the elements' crystals and O₂ and N₂ molecules, with no correction. The quench is many orders of magnitude faster than any real melt's, and the glass has no hydrogen or pores, so a deposited film may be denser or lighter. This composition may crystallise or unmix when it is really melted.", "check_against_measurements": "None of these values has been checked against measurements.", "atoms_in_the_cell": {"Al": 15, "O": 51, "Sc": 3, "Si": 12}, "shows_crystalline_order": false, "formation_energy_ev_per_atom": -3.052, "r2scan_gap_ev": 3.538, "hse06_gap_ev": 4.878, "relaxation": {"converged": true, "steps": 7, "energy_change_ev": -0.098, "largest_force_left_ev_per_angstrom": 0.024}, "structure_from_the_learned_potential": {"cubic_cell_side_angstrom": 10.169, "positions_angstrom": {"Al": [[4.199, 9.075, 5.925], [8.753, 8.676, 5.542], [8.587, 3.85, 4.665], [7.904, 7.043, 7.538], [4.166, 4.527, 4.385], [7.457, 10.091, 8.195], [0.692, 7.284, 6.707], [9.954, 1.312, 9.683], [1.817, 3.555, 8.875], [6.833, 0.864, 0.895], [0.314, 0.28, 7.164], [6.046, 9.035, 3.389], [7.0, 3.208, 9.884], [3.604, 8.81, 0.836], [4.35, 3.018, 1.604]], "O": [[6.898, 9.89, 9.809], [1.932, 5.097, 9.604], [3.26, 7.126, 0.114], [1.645, 6.162, 5.807], [9.118, 0.622, 8.26], [7.714, 8.771, 7.055], [2.914, 2.016, 1.674], [4.369, 6.01, 3.519], [0.68, 1.497, 5.921], [7.773, 4.6, 0.449], [3.799, 9.856, 9.61], [3.056, 2.205, 8.541], [7.915, 5.204, 3.784], [1.276, 0.933, 3.555], [2.302, 9.574, 1.655], [9.154, 6.945, 6.274], [4.887, 2.425, 6.008], [6.521, 0.377, 2.566], [2.161, 6.941, 2.737], [8.968, 0.089, 4.679], [7.727, 6.913, 1.731], [5.783, 2.339, 0.729], [7.451, 7.997, 4.074], [4.861, 3.178, 3.344], [3.275, 8.325, 4.657], [0.335, 8.965, 6.292], [4.653, 7.716, 6.892], [1.311, 0.412, 8.659], [0.398, 1.23, 1.195], [5.37, 9.91, 4.796], [0.642, 7.033, 0.736], [0.329, 2.99, 9.6], [2.521, 3.807, 4.797], [1.244, 7.375, 8.352], [6.584, 3.346, 8.206], [8.244, 1.98, 0.356], [9.304, 2.498, 3.636], [9.781, 7.086, 3.27], [5.814, 6.478, 0.165], [4.605, 8.331, 2.378], [3.311, 0.18, 6.949], [4.169, 4.523, 0.749], [4.315, 5.571, 8.428], [4.582, 5.063, 5.964], [7.275, 2.903, 5.495], [10.021, 4.242, 5.489], [6.549, 0.977, 7.191], [0.444, 4.831, 2.16], [8.225, 6.851, 9.236], [1.77, 3.81, 7.145], [6.624, 6.017, 7.14]], "Sc": [[5.931, 1.678, 4.265], [9.729, 3.245, 1.448], [2.9, 2.284, 6.303]], "Si": [[5.036, 6.144, 7.047], [6.34, 2.519, 6.861], [1.655, 6.656, 9.702], [4.383, 5.81, 10.006], [1.376, 4.595, 5.746], [7.424, 6.217, 0.295], [0.724, 6.425, 2.259], [10.1, 1.234, 4.425], [1.8, 0.879, 1.999], [2.97, 0.545, 8.558], [3.546, 7.371, 3.417], [8.185, 6.703, 3.266]]}}, "structure_relaxed_by_dft": {"cubic_cell_side_angstrom": 10.169, "positions_angstrom": {"Al": [[4.199, 9.059, 5.93], [8.753, 8.677, 5.564], [8.603, 3.878, 4.692], [7.908, 7.032, 7.552], [4.196, 4.507, 4.398], [7.449, 10.088, 8.182], [0.701, 7.287, 6.699], [9.953, 1.305, 9.67], [1.824, 3.563, 8.86], [6.848, 0.856, 0.891], [0.324, 0.272, 7.171], [6.041, 9.03, 3.376], [6.991, 3.206, 9.899], [3.59, 8.806, 0.842], [4.352, 3.001, 1.611]], "O": [[6.888, 9.885, 9.801], [1.9, 5.096, 9.618], [3.259, 7.121, 0.117], [1.681, 6.176, 5.811], [9.118, 0.611, 8.257], [7.703, 8.756, 7.064], [2.905, 2.004, 1.688], [4.389, 5.982, 3.5], [0.674, 1.5, 5.923], [7.789, 4.588, 0.474], [3.806, 9.857, 9.614], [3.053, 2.192, 8.517], [7.922, 5.221, 3.802], [1.237, 0.917, 3.546], [2.282, 9.577, 1.642], [9.158, 6.942, 6.282], [4.896, 2.426, 6.004], [6.535, 0.371, 2.568], [2.159, 6.902, 2.748], [8.938, 0.102, 4.716], [7.711, 6.914, 1.728], [5.777, 2.318, 0.732], [7.432, 7.988, 4.071], [4.894, 3.139, 3.355], [3.289, 8.302, 4.654], [0.335, 8.966, 6.284], [4.661, 7.721, 6.906], [1.321, 0.389, 8.666], [0.381, 1.23, 1.183], [5.369, 9.907, 4.791], [0.646, 7.075, 0.723], [0.329, 2.986, 9.569], [2.528, 3.805, 4.79], [1.271, 7.381, 8.344], [6.557, 3.358, 8.234], [8.242, 1.977, 0.339], [9.276, 2.509, 3.662], [9.767, 7.113, 3.261], [5.83, 6.45, 0.123], [4.594, 8.327, 2.372], [3.316, 0.179, 6.947], [4.182, 4.511, 0.752], [4.278, 5.567, 8.422], [4.585, 5.077, 5.961], [7.27, 2.949, 5.524], [10.042, 4.278, 5.504], [6.579, 0.997, 7.158], [0.391, 4.872, 2.121], [8.26, 6.83, 9.247], [1.813, 3.821, 7.131], [6.617, 6.014, 7.184]], "Sc": [[5.987, 1.656, 4.302], [9.692, 3.331, 1.371], [2.89, 2.289, 6.302]], "Si": [[5.03, 6.145, 7.06], [6.336, 2.545, 6.874], [1.657, 6.66, 9.697], [4.381, 5.804, 10.001], [1.403, 4.615, 5.738], [7.432, 6.211, 0.294], [0.704, 6.465, 2.24], [10.076, 1.237, 4.434], [1.771, 0.878, 1.998], [2.973, 0.528, 8.554], [3.553, 7.337, 3.422], [8.175, 6.71, 3.261]]}}, "run_times": ["a learned potential's quench at 7 K/ps in LAMMPS, 4 melts to a run, 4 runs (403 atoms): 3,317 to 4,149 s each on 4 vCPUs (AMD EPYC, Intel Xeon).", "a learned potential's quench of 6 small cells in LAMMPS (81 atoms): 198 s on 4 vCPUs (Intel Xeon).", "r²SCAN relaxation, 6 runs (81 to 84 atoms): 27 to 55 s each on 16 vCPUs (AMD EPYC, Intel Xeon).", "r²SCAN single point, 6 runs (81 to 84 atoms): 6 to 19 s each on 16 vCPUs (AMD EPYC, Intel Xeon).", "HSE06 single point, 6 runs (81 to 84 atoms): 14 to 33 s each on 16 vCPUs (AMD EPYC, Intel Xeon)."]}